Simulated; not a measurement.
{"property": "ideal biaxial strength", "host": "TaAl3", "host_structure": "D0₂₂", "load": "biaxial tension in (1 0 0)", "series": ["Ideal strengths of D0₂₂ TaAl3", "The ideal strength of D0₂₂ crystals in biaxial tension in (1 0 0)"], "definition": "The crystal is stretched equally along x and y, in (1 0 0), as in a strained film. It is free along the normal, and its atoms relax. The stress is the mean of xx and yy. The x axis is along [0 1 0]. The ideal strength is the first peak of the true stress against the engineering strain, along a path that keeps the cell's periodicity and the symmetry that the load leaves. It is an upper bound for a crystal with no defects, and real ones usually fail far below it.", "method": "r²SCAN, PBEsol and RPBE each relaxed the crystal and followed its own path, in VASP 6.6.1 (a patched build), in a cell of 4 atoms with 3,087 k-points and Methfessel–Paxton smearing of 0.2 eV. All values are from plane waves to 600 eV and the PAW datasets Ta_sv_GW and Al. Stresses were corrected for the basis's Pulay stress. An optimiser of ours relaxed whatever the load's symmetry leaves free, until what was left should change the stress by about 1% or 0.02 GPa, though a point, even the peak, can be some 6% high where the crystal is about to give way. The highest point was then nudged, within that symmetry, and relaxed again more tightly. A fall of under 2% or 0.12 GPa isn't counted as a peak. The peak is the highest calculated point, so its strain can be off by half a step, and its stress can be about 2% low. The runs had no spin, and at the highest stress a start from parallel moments found no lower state. r²SCAN's path was tested near its highest stress, and further back if it was unstable there. The test took the phonons by finite displacements (Phonopy), at the 8 wavevectors of a supercell of 32 atoms with 128 k-points, and long waves in every direction from the elastic constants under that stress. It misses instabilities at other wavevectors, and any that has healed by that strain. Wavevectors are in the conventional cell's reciprocal vectors. There is no spin–orbit coupling, zero-point motion or temperature.", "known_errors": "Values of this sort haven't been checked against measurements. In a sample of cases, a finer k-mesh with less smearing moved most peaks by under 1%, but several metals' by up to 7%. Where a curve pauses, the mesh can also decide whether that pause counts as the first peak, and so change the value severalfold. Single points in a second code, our DFT code, on the same structures gave most peak stresses within 2%, and all over 1 GPa within 6%. A metal's first slope is less certain than its peak. ", "peak_stress_GPa": {"r2SCAN": 16.7, "PBEsol": 15.1, "RPBE": 13.9}, "agreement": "The methods span 2.8 GPa, or 18% of their mean size.", "strain_at_the_peak_percent": {"r2SCAN": 10.0, "PBEsol": 10.0, "RPBE": 10.0}, "how_the_path_ends": {"r2SCAN, PBEsol and RPBE": "The stress passes through a smooth peak."}, "earlier_instability": "In r²SCAN the path becomes unstable at about 8.3% strain and 15.9 GPa, which is 95% of its highest stress, by a soft phonon at q = (0.5, 0.5, 0). Beyond that the crystal would leave this path. It may fail there, or turn into a less symmetric form that carries more, which wasn't followed.", "peak_stress_over_modulus_under_this_load_r2SCAN": 0.056, "unstrained_crystal": {"space_group": "I4/mmm (139)", "conventional_cell_to_which_the_indices_refer": {"r2SCAN": {"a_ang": 3.833, "c_ang": 8.496}, "PBEsol": {"a_ang": 3.83, "c_ang": 8.503}, "RPBE": {"a_ang": 3.882, "c_ang": 8.61}}, "modulus_under_this_load_from_the_elastic_constants_r2SCAN_GPa": 298, "the_same_from_a_parabola_through_the_path's_first_three_points_r2SCAN_GPa": 296, "structure_r2SCAN": {"cell_ang": [[1.916, 4.248, -1.916], [-1.916, 4.248, 1.916], [1.916, -4.248, 1.916]], "atoms_ang": ["Ta 0.000 0.000 0.000", "Al 0.000 4.248 0.000", "Al 1.916 2.124 0.000", "Al 0.000 2.124 1.916"]}}, "path_r2SCAN": {"columns": ["strain_percent", "stress_GPa", "energy_meV_per_atom", "volume_change_percent", "strain_along_z_percent", "the_Ta–Al_bond_that_stretches_most_ang"], "rows": ["0.0 | 0.02 | 0.0 | 0.0 | 0.0 | 2.861", "0.8 | 2.31 | 1.8 | 1.1 | -0.5 | 2.884", "2.0 | 5.44 | 11.0 | 2.8 | -1.2 | 2.92", "4.0 | 9.9 | 41.5 | 5.5 | -2.5 | 2.982", "6.0 | 13.3 | 87.9 | 8.1 | -3.8 | 3.046", "8.0 | 15.7 | 145.9 | 10.3 | -5.4 | 3.112", "9.0 | 16.4 | 177.8 | 11.2 | -6.4 | 3.144", "10.0 | 16.7 | 210.8 | 11.9 | -7.5 | 3.177", "11.0 | 16.2 | 243.4 | 12.1 | -9.0 | 3.207", "12.0 | 13.6 | 273.3 | 10.7 | -11.7 | 3.231"]}, "tests_of_stability_r2SCAN": {"columns": ["strain_percent", "lowest_phonon", "stiffness_of_the_softest_long_wave_GPa"], "rows": ["6.0 | 2.30 THz at q = (0, 0, 1) | 50.2", "8.0 | 0.98 THz at q = (0.5, 0.5, 0) | 30.8", "9.0 | 1.44i THz at q = (0.5, 0.5, 0) | 18.4"]}, "path_PBEsol_strain_percent_and_stress_GPa": "0.0 -0.01; 0.8 2.19; 2.0 5.17; 4.0 9.32; 6.0 12.4; 8.0 14.5; 9.0 15.0; 10.0 15.1; 10.5 14.9; 11.0 14.3; 12.0 7.38", "path_RPBE_strain_percent_and_stress_GPa": "0.0 0.0; 0.8 2.03; 2.0 4.79; 4.0 8.63; 6.0 11.5; 8.0 13.4; 9.0 13.9; 10.0 13.9; 10.5 13.7; 11.0 13.2; 12.0 7.51", "at_the_highest_stress_r2SCAN": {"space_group": "Immm (71)", "stresses_xx_yy_zz_yz_xz_xy_GPa_tension_positive": [14.2, 19.1, 0.0, 0.0, 0.0, 0.0], "bonds_in_the_cell_with_their_lengths_unstrained_and_here_ang": ["4 Ta–Al: 2.86 to 3.18", "4 Al–Al: 2.86 to 3.12", "4 Al–Al: 2.86 to 2.96", "4 Al–Al: 2.71 to 2.76", "4 Ta–Al: 2.71 to 2.75", "4 Ta–Al: 2.86 to 2.90"], "structure": {"cell_ang": [[2.108, 4.673, -1.773], [-2.108, 4.673, 1.773], [2.108, -4.673, 1.773]], "atoms_ang": ["Ta 0.000 0.000 0.000", "Al 0.000 4.673 0.000", "Al 2.108 2.376 0.000", "Al 0.000 2.296 1.773"]}}, "run_times": ["r²SCAN relaxation of the crystal, in VASP (4 atoms): 631 s on 16 vCPUs (AMD EPYC).", "r²SCAN relaxations along the path, in VASP, 3 runs (4 atoms): 484 to 1,628 s each on 16 vCPUs (AMD EPYC, Intel Xeon).", "r²SCAN single point at the peak, and a trial of moments, in VASP (4 atoms): 519 s on 16 vCPUs (AMD EPYC).", "r²SCAN phonons and stiffness of the unstrained crystal, in VASP (32 atoms): 1,838 s on 32 vCPUs (Intel Xeon).", "r²SCAN phonons and stiffness of the strained crystal, in VASP, 3 runs (32 atoms): 3,290 to 4,396 s each on 32 vCPUs (AMD EPYC, Intel Xeon).", "PBEsol relaxation of the crystal, in VASP (4 atoms): 64 s on 16 vCPUs (AMD EPYC).", "PBEsol relaxations along the path, in VASP (4 atoms): 920 s on 16 vCPUs (AMD EPYC).", "RPBE relaxation of the crystal, in VASP (4 atoms): 93 s on 16 vCPUs (AMD EPYC).", "RPBE relaxations along the path, in VASP (4 atoms): 1,132 s on 16 vCPUs (AMD EPYC)."]}